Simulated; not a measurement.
{"reaction": "CH3C(O)OH + SiF(OSiH3)3 → HF + Si(OSiH3)3(OC(O)(CH3))", "site": "SiF(OSiH3)3 stands for a fluoride. The surface is silica.", "what": "Exchange. It breaks H–O and Si–F, and makes H–F and Si–O.", "about": "In area-selective deposition, unwanted growth often starts at a few sites or flaws of the surface that should stay bare. This is one first reaction at such a site, of a precursor, a fragment of one, an inhibitor, a co-reactant or a by-product. The second reactant is a small molecule that stands for one site of a surface, and its other groups only cap the bonds that would go on into the solid. It's free in the gas, so it lacks the solid's stiffness, crowding and neighbouring sites, and a cap that bends round and binds can set a value or a trend. Each molecule is taken as a monomer, though some dimerise, as many of Al's do. The entropies and rates are those of two free molecules, so they don't give a chance of sticking to a surface. The reaction was listed by rule, so the same pair may react faster in another way, and its molecules may never have been made. A complex may be held by a cap, and needn't be the lowest. Formulas show which atoms were joined at the start, and no multiple bonds.", "method": {"program": "PySCF 2.15.1, in Gaussian basis sets with density fitting. Elements beyond Kr have scalar-relativistic core potentials, and lighter ones no relativity.", "search": "The learned potential OrbMol-v2 searched each molecule's shapes, conformers and spins. It sought the path from random guesses with the bonds half made, and by drawing the free molecules together, and followed each saddle down on both sides. Isomers of one complex are taken to interconvert freely.", "structures": "The lowest few forms of each molecule and the lowest path's saddles were relaxed in ωB97X-D3(BJ), in def2-TZVP with def2-SVP on C and H. So were that path's intermediates, and the reactants' complex and the deepest one where the potential binds them by over 34 kJ/mol, in one whole spin. That functional also gave the harmonic vibrations (by finite differences), the dipoles, the Mayer bond orders and the Hirshfeld charges, whose free atoms are spherical, spin-restricted Hartree–Fock ones.", "energies": "Single points on those structures in def2-TZVPD, with no counterpoise correction. ωB97M-V is the main method, and each molecule has the spin that is lowest in it. Open shells are unrestricted, and so is a singlet saddle, pair's complex or molecule with a partly filled d shell, where ωB97X-D3(BJ) finds that lower. Those states were tested for stability only in that functional, from which the others start. The d⁰ molecules of Cr, Ru and Os were tested too, unless a doubt says otherwise, but are taken as open shells only where all four functionals prefer that by 8 kJ/mol or more, since exact exchange favours it. Other singlet molecules are restricted and untested. r²SCAN has no exact exchange, and usually puts barriers too low. Spin–orbit coupling is left out, but for the levels of free O, OH and halogen atoms, which are from separate first-order PBE0 runs in our DFT code.", "thermal_terms": "Ideal gases at 1 bar, of rigid rotors with unscaled harmonic vibrations, each in one conformer. The entropy of modes under about 100 cm⁻¹ is damped by Grimme's formula. All the methods share these terms.", "rates": "Transition-state theory from the free reactants over each saddle, with Eckart's tunnelling. That is in series with their meeting, as hard spheres 5 Å across, and with the products' parting, by detailed balance with such a meeting (or for a single product, with its falling apart at kT/h). They're forward rates, in the limit of high pressure, with any complex in a steady state. An error of 10 kJ/mol changes one eightfold at 300 °C. The shared entropies' error can be tenfold too, and isn't in the spread."}, "known_errors": ["Against measurements on small molecules, ωB97M-V missed three of our five marks. Its reaction enthalpies are off by 7 kJ/mol on average (8%) in 27 cases with no transition metal, which passed, and by 20 (24%) in 14 with one, which missed. Its 16 rates of abstraction are off threefold on average, which passed. Its 12 other rates are off twentyfold, and their changes between like cases by 106%, which missed. The worst are its only two of transition metals: Ti(NMe2)4 with NH3 is ten million times too slow, for no known reason, and Fe(CO)4 with H2, which changes spin, 20,000 times too fast. Its 20 activation energies are off by 7 kJ/mol (42%), which missed. In that order CCSD(T), which lacks that Ti case, is off by 6%, 16%, elevenfold, eightfold and 21%. Four more cases have no calculated rate. Nearly all the rates are of silanes and germanes, and none is of Mo, W, Ru, Rh or Ir, nor of an exchange between centres, a silylation, an addition to an oxo or a transfer of O.", "In 47 random cases with a rate, most of them small, a separate search from other random starts gave one over ten times higher in 1 (2%), by 300,000 times, and over ten times lower in 2.", "DFT refines only the potential's lowest saddle for a stage, unless that fails. ", "No site's model was checked against a measurement on a surface. So a small difference between two sites may be chance."], "molecules": {"CH3C(O)OH": {"spin": "singlet", "reacting_bonds": ["H–O 0.97 Å, order 0.95"], "dipole_D": 1.77, "symmetry_number": 1}, "SiF(OSiH3)3": {"spin": "singlet", "reacting_bonds": ["Si–F 1.58 Å, order 1.22"], "charges_e": ["Si +0.63"], "dipole_D": 2.32, "symmetry_number": 3}, "HF": {"spin": "singlet", "reacting_bonds": ["H–F 0.93 Å, order 0.97"], "dipole_D": 1.9, "symmetry_number": 1}, "Si(OSiH3)3(OC(O)(CH3))": {"spin": "singlet", "reacting_bonds": ["Si–O 1.68 Å, order 1.03; summed over that group's 2 donor atoms, 1.11"], "charges_e": ["Si +0.62"], "dipole_D": 1.88, "symmetry_number": 1}}, "reaction_enthalpy_at_298_K_kJ_mol": {"ωB97M-V": 35.4, "PW6B95-D3(BJ)": 36.9, "PBE0-D3(BJ)": 38.5, "r²SCAN-D4": 40.7, "range": "5.3 kJ/mol, 14% of their mean size", "signs": "agree"}, "of_which_zero_point_kJ_mol": -6.3, "reaction_entropy_at_298_K_J_mol_K": -40.0, "ωB97M-V_reaction_free_energy_at_1_bar_kJ_mol": {"100 °C": 50.3, "200 °C": 53.9, "300 °C": 57.3, "400 °C": 60.5}, "paths": [{"whole_spin": "singlet", "tries": 200, "path": "The lowest found. A lower one may exist.", "stages": [{"saddle_between": "the reactants' complex and the products' complex, by descents on the potential, whose saddle is like this one", "imaginary_mode_cm-1": "256i", "enthalpy_over_the_free_reactants_at_298_K_kJ_mol": {"ωB97M-V": 44.2, "PW6B95-D3(BJ)": 49.0, "PBE0-D3(BJ)": 44.0, "r²SCAN-D4": 36.3, "range": "12.7 kJ/mol, 29% of their mean size", "signs": "agree"}, "of_which_zero_point_kJ_mol": -1.4, "entropy_at_298_K_J_mol_K": -202.0, "parting": ["H–O 1.18 Å, order 0.54", "Si–F 2.01 Å, order 0.50"], "forming": ["H–F 1.15 Å, order 0.48", "Si–O 1.75 Å, order 0.82"], "charge_on_the_first_reactants_atoms_e": 0.21, "structure_Å": "C 0.00 0.00 0.00; H -0.04 -1.08 0.20; H 0.17 0.56 0.93; H -0.96 0.28 -0.45; C 1.09 0.27 -0.98; O 1.02 -0.36 -2.10; O 2.01 1.08 -0.71; H 2.77 1.00 -1.61; F 3.27 0.65 -2.59; Si 1.80 -0.22 -3.66; O 1.67 1.27 -4.31; Si 0.63 1.77 -5.49; H 0.76 0.94 -6.72; H 1.00 3.17 -5.81; H -0.77 1.73 -5.01; O 2.95 -1.31 -4.00; Si 4.55 -1.58 -3.66; H 5.40 -0.47 -4.14; H 4.92 -2.82 -4.37; H 4.74 -1.78 -2.20; O 0.53 -0.95 -4.44; Si 0.43 -2.39 -5.21; H 1.33 -2.45 -6.39; H -0.98 -2.55 -5.67; H 0.76 -3.52 -4.29"}], "lowest_complexes_found": [{"what": "the reactants' complex", "enthalpy_over_the_free_reactants_at_298_K_kJ_mol": {"ωB97M-V": -39.4, "PW6B95-D3(BJ)": -37.6, "PBE0-D3(BJ)": -35.4, "r²SCAN-D4": -39.2, "range": "4.0 kJ/mol, 11% of their mean size", "signs": "agree"}, "entropy_at_298_K_J_mol_K": -166.0, "parting": ["H–O 0.98 Å, order 0.94", "Si–F 1.61 Å, order 1.04"], "forming": ["H–F 1.85 Å, order 0.05", "Si–O 3.14 Å, order 0.04"], "charge_on_the_first_reactants_atoms_e": 0.08}]}], "rates": {"°C": [100, 200, 300, 400], "log10_rate_constant_cm3_per_molecule_and_s": {"ωB97M-V": [-23.1, -21.6, -20.6, -19.8], "PW6B95-D3(BJ)": [-23.8, -22.1, -21.0, -20.2], "PBE0-D3(BJ)": [-23.1, -21.6, -20.6, -19.8], "r²SCAN-D4": [-22.0, -20.7, -19.9, -19.2], "range": [1.8, 1.4, 1.1, 1.0]}, "ωB97M-V_log10_chance_per_collision": [-13.6, -12.2, -11.2, -10.5], "ωB97M-V_limited_at_300_°C_by": "a saddle", "ωB97M-V_tunnelling_factor_at_the_highest_saddle": [1.0, 1.0, 1.0, 1.0]}, "run_times": ["search over shapes, conformers and spins, with the learned potential OrbMol-v2, 4 runs (2 to 23 atoms): 12 to 189 s each on 4 vCPUs (AMD EPYC, Intel Xeon).", "ωB97X-D3(BJ) relaxations and vibrations, and single points in four functionals, in PySCF, 2 runs (2 to 8 atoms): 10 to 142 s each on 4 vCPUs (AMD EPYC).", "ωB97X-D3(BJ) relaxations and vibrations, and single points in four functionals, in PySCF, 2 runs (17 to 23 atoms): 857 to 3,399 s each on 16 vCPUs (AMD EPYC).", "search for a reaction's path, with the learned potential OrbMol-v2, 2 runs (25 atoms): 789 to 1,042 s each on 16 vCPUs (AMD EPYC, Intel Xeon).", "ωB97X-D3(BJ) saddle search and vibrations, and single points in four functionals, in PySCF (25 atoms): 3,740 s on 16 vCPUs (AMD EPYC).", "ωB97X-D3(BJ) relaxation of a complex, its vibrations, and single points in four functionals, in PySCF (25 atoms): 5,631 s on 16 vCPUs (AMD EPYC)."]}